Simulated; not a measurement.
{"material": "C2/c NdB₃O₆(10-1) on R-3m NaYS₂(10-14)", "family": "junctions of semiconductors and insulators", "design": {"substrate": "NaYS2", "film": "NdB3O6", "fit": 1}, "method": "One abrupt interface between two stoichiometric slabs in vacuum, at 0 K, with the film strained to the substrate. Indices are on the axes of each space group's standard setting. Each crystal was relaxed beforehand in r²SCAN+rVV10 in VASP. The learned potential PET-MAD ranked its faces and endings, and with D3 chose the arrangement, and but for magnetic metals and some other magnets set the film's thinning and inner displacements and each slab's far face, which DFT holds as they are. r²SCAN+rVV10 in our DFT code (PAW, 480 eV, dipole correction) relaxed up to 6 Å on each side of the interface, and the same atoms of each slab alone, for up to three pairs of endings. The values are those of the pair with the highest work of separation less the cost of its two cuts, which is the potential's less what the bare slabs gain in DFT. Band edges are those of the unstrained bulk crystals in HSE06, plus any spin–orbit shift from r²SCAN in VASP, lined up by the atoms' potentials in each slab's middle, and followed to the interface along any field there.", "check_against_measurements": {"summary": "The valence offsets were compared with published measurements on 103 pairs, whatever face was measured, and the conduction offsets on 40, many of them derived from measured gaps. They were 0.91 and 0.93 eV off (root mean square). Half of the valence offsets were within 0.38 eV, but 19 missed by over 1 eV, and the worst by 3.9 eV. Sorted afterwards, those with a face that is said to be made neutral by a partly filled plane, or with a warning of a field, did no better than predicting no change, and those with a gap of over 6 eV were about 1.2 eV off. The work and the dipole are unchecked. About a fifth of the library was added after this comparison: most of its magnets, ordered alloys and semimetals, every crystal of over 24 atoms, and those with Pr, Nd or a noble gas.", "properties": {"valence offset": {"bar": "missed, with a mean error in a change of 0.92 eV, against a bar of 0.35 and 1.76 for predicting no change", "least_change_taken_as_resolved": "0.95 eV"}, "conduction offset": {"bar": "missed, with a mean error in a change of 0.70 eV, against a bar of 0.35 and 1.42 for predicting no change", "least_change_taken_as_resolved": "0.95 eV"}}}, "known_limit": "Our DFT code often warns that a k-mesh, which is shifted off Γ, lacks the crystal's symmetry. For 107 bulk crystals with that warning, the HSE06 gaps were within 0.1 eV of VASP's. Its effect on the slabs is untested.", "warnings": ["The 4f electrons of Nd are held in the core, as for a trivalent atom, by pslibrary's PAW files with an added f projector that was set by agreement with VASP.", "In real NdB₃O₆, 4f levels can lie inside this gap, which may then be narrower by half an eV or more, and neither code has them.", "Nothing tests how far the two crystals would react in time, or whether this interface could be grown. Other faces, endings or oxygen contents can give very different values."], "caution": "Some of these results are doubtful; see the notes after them.", "substrate": {"formula": "NaYS2", "space_group": "R-3m", "lattice_lengths_A": [3.959, 3.959, 19.667], "face": "(10-14)", "cells_in_the_ending": 1, "outer_planes_before_relaxing": "NaYS₂, NaYS₂ at 2.9 Å", "on_the_relaxed_bare_face": "each element's outermost atom lies at a depth of 0.0 Å for S, 0.1 Å for Na and 0.3 Å for Y", "hse06_gap_eV": 3.18, "r2scan_rvv10_gap_without_spin_orbit_coupling_eV": 2.63, "spin_orbit_coupling_included": true, "bare_ionisation_energy_eV": 5.79, "bare_electron_affinity_eV": 2.6}, "film": {"formula": "NdB3O6", "space_group": "C2/c", "lattice_lengths_A": [9.736, 8.083, 6.314], "face": "(10-1)", "cells_in_the_ending": 1, "outer_planes_before_relaxing": "B₂O₄, O₂ at 0.6 Å, Nd₂B₂ at 0.9 Å, O₂ at 1.2 Å", "on_the_relaxed_bare_face": "each element's outermost atom lies at a depth of 0.0 Å for O, 0.1 Å for B and 0.9 Å for Nd", "note": "The lattice lengths are the unstrained crystal's, and the bare levels the strained film's.", "hse06_gap_eV": 7.45, "r2scan_rvv10_gap_without_spin_orbit_coupling_eV": 6.28, "spin_orbit_coupling_included": true, "bare_ionisation_energy_eV": 7.75, "bare_electron_affinity_eV": 0.31}, "fit": "1 cell of NdB₃O₆(10-1) on 2 of NaYS₂(10-14), with [101] along [1-210], in 63.3 Å² and 176 atoms; the film is strained by +0.4% and −1.1% in the plane and +0.8% along its normal", "values": {"valence_offset_eV": -1.92, "conduction_offset_eV": 2.34, "work_of_separation_J_per_m2": 0.64, "shortest_distance_across_A": 2.41, "interface_dipole_eV": 0.04, "alignment": "straddling (type I), with the lower conduction edge in NaYS₂ and the higher valence edge in NaYS₂"}, "standard_errors": {}, "definitions": {"valence_offset_eV": "The film's valence edge less the substrate's.", "conduction_offset_eV": "The film's conduction edge less the substrate's.", "work_of_separation_J_per_m2": "The energy to part the interface into two relaxed slabs, with the film still strained.", "shortest_distance_across_A": "The shortest distance between an atom of the substrate and one of the film.", "interface_dipole_eV": "How far joining raises the film's levels against the substrate's, from where a common vacuum level puts them."}, "search": ["the learned potential PET-MAD, with D3's dispersion, relaxed 32 placings, and has a work of separation of 0.65 J/m² for this one", "NaYS₂ ends, before relaxing and in one cell of its face, in NaYS₂, NaYS₂ at 2.9 Å", "NdB₃O₆ ends, before relaxing and in one cell of its face, in B₂O₄, O₂ at 0.6 Å, Nd₂B₂ at 0.9 Å, O₂ at 1.2 Å", "the potential has no spin, and was given La in place of Nd"], "other_endings": [], "bonding": "shortest distance across 2.41 Å (O–Y, the film's atom first); contacts within 1.17 times their covalent radii and 0.7 Å of both atoms' shortest: O–Y 3.2 per nm² at 2.41–2.48 Å, O–Na 1.6 per nm² at 2.53 Å, B–Y 1.6 per nm² at 2.94 Å, Nd–S 3.2 per nm² at 3.08–3.13 Å, Nd–Na 1.6 per nm² at 3.77 Å", "structure": {"cell_A": [[7.917, 0.0, 0.0], [0.0, 7.992, 0.0], [0.0, 0.0, 50.4]], "symbols": "S Na Y S S Na Y S S Na Y S S Na Y S S Na Y S S Na Y S S Na Y S S Na Y S S Na Y S S Na Y S S Na Y S S Na Y S S Na Y S S Na Y S O O O O B B O O Nd Nd B B O O B B O O O O O O O O B B O O Nd Nd B B O O B B O O O O O O O O B B O O Nd Nd B B O O B B O O O O O O O O B B O O Nd Nd B B O O B B O O O O O O O O B B O O Nd Nd B B O O B B O O O O O O O O B B O O Nd Nd B B O O B B O O O O", "substrate_atoms": 56, "positions_from_the_learned_potential_A": [[1.98, 6.35, 6.51], [3.96, 4.25, 6.63], [3.96, 0.13, 6.79], [1.98, 2.05, 6.71], [3.96, 0.29, 9.43], [1.98, 6.17, 9.43], [1.98, 2.21, 9.44], [3.96, 4.09, 9.53], [1.98, 2.25, 12.2], [3.96, 0.15, 12.27], [3.96, 4.14, 12.27], [1.98, 6.04, 12.34], [3.96, 4.21, 15.01], [1.98, 2.11, 15.08], [1.98, 6.11, 15.08], [3.96, 0.01, 15.15], [1.98, 6.17, 17.82], [3.96, 4.07, 17.89], [3.96, 0.07, 17.89], [1.98, 1.97, 17.96], [3.96, 0.13, 20.62], [2.01, 6.01, 20.78], [1.99, 2.04, 20.71], [3.96, 3.92, 20.91], [1.94, 2.01, 23.39], [0.1, 7.89, 23.36], [7.88, 3.9, 23.56], [2.05, 5.82, 23.78], [5.94, 6.35, 6.51], [0.0, 4.25, 6.63], [0.0, 0.13, 6.79], [5.94, 2.05, 6.71], [0.0, 0.29, 9.43], [5.94, 6.17, 9.43], [5.94, 2.21, 9.44], [7.92, 4.09, 9.53], [5.94, 2.25, 12.2], [7.92, 0.15, 12.27], [7.92, 4.14, 12.27], [5.94, 6.04, 12.34], [7.92, 4.21, 15.01], [5.94, 2.11, 15.08], [5.94, 6.11, 15.08], [7.92, 0.01, 15.15], [5.94, 6.17, 17.82], [7.92, 4.07, 17.89], [7.92, 0.07, 17.89], [5.94, 1.97, 17.96], [0.0, 0.13, 20.61], [5.93, 6.01, 20.79], [5.93, 2.04, 20.7], [7.91, 3.94, 20.82], [5.96, 1.99, 23.37], [4.02, 7.89, 23.49], [3.94, 3.83, 23.7], [5.96, 5.79, 23.94], [2.54, 5.78, 43.87], [6.5, 0.23, 43.87], [4.83, 6.51, 43.89], [0.87, 7.49, 43.89], [3.92, 5.51, 43.8], [7.88, 0.5, 43.8], [0.24, 1.82, 43.67], [4.2, 4.18, 43.65], [1.82, 3.47, 43.0], [5.78, 2.53, 42.99], [1.76, 6.75, 43.08], [5.72, 7.25, 43.08], [7.34, 4.31, 42.86], [3.38, 1.69, 42.87], [3.6, 0.46, 42.41], [7.56, 5.55, 42.41], [2.63, 7.5, 42.17], [6.59, 6.49, 42.17], [4.93, 0.14, 42.1], [0.97, 5.87, 42.1], [6.78, 1.91, 40.68], [2.82, 4.09, 40.68], [1.17, 2.52, 40.67], [5.13, 3.49, 40.67], [0.21, 1.56, 40.45], [4.16, 4.45, 40.45], [4.39, 5.69, 40.08], [0.44, 0.31, 40.07], [5.99, 7.42, 39.84], [2.03, 6.58, 39.84], [5.99, 2.78, 39.75], [2.03, 3.23, 39.76], [3.64, 0.32, 39.5], [7.59, 5.68, 39.5], [7.82, 4.46, 39.07], [3.86, 1.55, 39.07], [6.84, 3.5, 38.84], [2.88, 2.5, 38.84], [1.25, 4.09, 38.83], [5.21, 1.92, 38.83], [3.03, 5.92, 37.51], [6.99, 0.09, 37.51], [5.35, 6.5, 37.5], [1.4, 7.51, 37.5], [4.37, 5.56, 37.26], [0.41, 0.45, 37.27], [0.64, 1.65, 36.79], [4.6, 4.36, 36.78], [2.25, 3.44, 36.59], [6.21, 2.57, 36.58], [2.25, 6.78, 36.58], [6.21, 7.22, 36.59], [7.83, 4.36, 36.38], [3.87, 1.65, 36.38], [4.09, 0.44, 35.9], [0.13, 5.56, 35.9], [3.11, 7.5, 35.67], [7.07, 6.5, 35.67], [5.44, 0.09, 35.66], [1.48, 5.92, 35.66], [7.21, 1.92, 34.33], [3.26, 4.08, 34.34], [1.63, 2.5, 34.33], [5.59, 3.51, 34.33], [0.64, 1.57, 34.09], [4.6, 4.44, 34.09], [4.83, 5.65, 33.62], [0.87, 0.36, 33.61], [6.44, 7.43, 33.41], [2.48, 6.57, 33.41], [6.44, 2.79, 33.41], [2.48, 3.22, 33.41], [4.1, 0.36, 33.2], [0.14, 5.65, 33.2], [0.36, 4.44, 32.73], [4.32, 1.57, 32.73], [7.3, 3.5, 32.49], [3.34, 2.5, 32.5], [1.71, 4.09, 32.49], [5.67, 1.92, 32.48], [3.45, 5.86, 30.93], [7.39, 0.13, 30.93], [5.73, 6.55, 30.97], [1.76, 7.41, 30.97], [4.81, 5.54, 30.77], [0.84, 0.43, 30.79], [1.13, 1.69, 30.5], [5.09, 4.29, 30.45], [2.72, 3.37, 30.19], [6.7, 2.58, 30.14], [2.65, 6.75, 30.04], [6.61, 7.22, 30.05], [0.38, 4.34, 29.96], [4.35, 1.6, 30.08], [4.5, 0.43, 29.48], [0.55, 5.54, 29.43], [3.48, 7.55, 29.16], [7.45, 6.44, 29.17], [5.81, 0.06, 29.08], [1.88, 5.91, 29.09], [0.01, 2.17, 27.88], [3.87, 3.53, 27.99], [2.34, 1.86, 27.46], [6.22, 3.73, 27.73], [1.04, 1.41, 27.33], [4.97, 4.3, 27.63], [4.78, 5.58, 27.26], [0.79, 0.22, 26.76], [6.53, 7.11, 26.77], [2.63, 6.67, 26.75], [6.95, 2.74, 26.95], [3.03, 2.99, 26.92], [4.36, 0.24, 25.91], [0.42, 5.57, 26.65], [0.8, 4.32, 26.37], [4.8, 1.52, 26.0], [7.8, 3.38, 25.87], [3.98, 2.65, 25.81], [2.16, 4.06, 26.45], [6.11, 1.66, 26.44]], "relaxed_positions_A": [[1.98, 6.35, 6.51], [3.96, 4.25, 6.63], [3.96, 0.13, 6.79], [1.98, 2.05, 6.71], [3.96, 0.29, 9.43], [1.98, 6.17, 9.43], [1.98, 2.21, 9.44], [3.96, 4.09, 9.53], [1.98, 2.25, 12.2], [3.96, 0.15, 12.27], [3.96, 4.14, 12.27], [1.98, 6.04, 12.34], [3.96, 4.21, 15.01], [1.98, 2.11, 15.08], [1.98, 6.11, 15.08], [3.96, 0.01, 15.15], [1.98, 6.17, 17.82], [3.96, 4.07, 17.89], [3.96, 0.07, 17.89], [1.98, 1.97, 17.96], [3.96, 0.14, 20.63], [2.01, 6.03, 20.79], [1.99, 2.05, 20.72], [3.96, 3.94, 20.93], [1.94, 2.03, 23.41], [0.1, 7.9, 23.36], [7.88, 3.91, 23.56], [2.06, 5.85, 23.81], [5.94, 6.35, 6.51], [0.0, 4.25, 6.63], [0.0, 0.13, 6.79], [5.94, 2.05, 6.71], [0.0, 0.29, 9.43], [5.94, 6.17, 9.43], [5.94, 2.21, 9.44], [7.92, 4.09, 9.53], [5.94, 2.25, 12.2], [7.92, 0.15, 12.27], [7.92, 4.14, 12.27], [5.94, 6.04, 12.34], [7.92, 4.21, 15.01], [5.94, 2.11, 15.08], [5.94, 6.11, 15.08], [7.92, 0.01, 15.15], [5.94, 6.17, 17.82], [7.92, 4.07, 17.89], [7.92, 0.07, 17.89], [5.94, 1.97, 17.96], [0.0, 0.14, 20.61], [5.92, 6.03, 20.8], [5.93, 2.05, 20.69], [7.91, 3.96, 20.83], [5.95, 2.02, 23.37], [4.01, 7.9, 23.51], [3.93, 3.84, 23.72], [5.99, 5.82, 23.99], [2.54, 5.74, 43.65], [6.5, 0.19, 43.65], [4.83, 6.48, 43.68], [0.87, 7.46, 43.68], [3.92, 5.48, 43.58], [7.88, 0.47, 43.59], [0.24, 1.79, 43.45], [4.2, 4.15, 43.44], [1.82, 3.44, 42.78], [5.78, 2.5, 42.78], [1.76, 6.72, 42.86], [5.72, 7.22, 42.87], [7.34, 4.27, 42.65], [3.38, 1.66, 42.65], [3.6, 0.42, 42.2], [7.55, 5.51, 42.19], [2.63, 7.47, 41.95], [6.59, 6.46, 41.95], [4.93, 0.11, 41.89], [0.97, 5.84, 41.89], [6.78, 1.88, 40.46], [2.82, 4.06, 40.47], [1.17, 2.48, 40.46], [5.13, 3.46, 40.46], [0.2, 1.52, 40.23], [4.16, 4.42, 40.23], [4.39, 5.66, 39.86], [0.43, 0.28, 39.86], [5.98, 7.39, 39.63], [2.03, 6.55, 39.62], [5.99, 2.75, 39.54], [2.03, 3.2, 39.54], [3.64, 0.29, 39.28], [7.59, 5.65, 39.28], [7.82, 4.43, 38.85], [3.86, 1.52, 38.85], [6.84, 3.47, 38.62], [2.88, 2.47, 38.63], [1.25, 4.06, 38.62], [5.21, 1.89, 38.62], [3.02, 5.89, 37.29], [6.99, 0.06, 37.3], [5.35, 6.46, 37.28], [1.4, 7.48, 37.28], [4.37, 5.53, 37.05], [0.41, 0.41, 37.05], [0.64, 1.62, 36.58], [4.6, 4.33, 36.57], [2.25, 3.4, 36.37], [6.21, 2.54, 36.37], [2.25, 6.75, 36.37], [6.21, 7.18, 36.37], [7.82, 4.33, 36.16], [3.86, 1.62, 36.16], [4.09, 0.41, 35.69], [0.13, 5.53, 35.69], [3.11, 7.47, 35.45], [7.07, 6.46, 35.45], [5.44, 0.06, 35.44], [1.48, 5.89, 35.44], [7.21, 1.89, 34.12], [3.26, 4.05, 34.12], [1.63, 2.47, 34.11], [5.59, 3.48, 34.11], [0.64, 1.54, 33.87], [4.6, 4.41, 33.88], [4.82, 5.62, 33.4], [0.87, 0.33, 33.4], [6.44, 7.4, 33.2], [2.48, 6.54, 33.19], [6.44, 2.76, 33.19], [2.48, 3.19, 33.2], [4.1, 0.33, 32.99], [0.14, 5.61, 32.99], [0.36, 4.41, 32.51], [4.32, 1.54, 32.51], [7.3, 3.47, 32.28], [3.34, 2.47, 32.28], [1.71, 4.06, 32.27], [5.67, 1.89, 32.27], [3.43, 5.83, 30.85], [7.38, 0.09, 30.85], [5.73, 6.51, 30.89], [1.76, 7.39, 30.89], [4.8, 5.5, 30.69], [0.84, 0.41, 30.72], [1.1, 1.68, 30.43], [5.07, 4.24, 30.38], [2.71, 3.32, 30.06], [6.69, 2.55, 30.03], [2.65, 6.72, 29.95], [6.61, 7.18, 29.96], [0.4, 4.27, 29.79], [4.36, 1.6, 29.89], [4.5, 0.41, 29.35], [0.55, 5.49, 29.3], [3.48, 7.51, 29.06], [7.45, 6.41, 29.08], [5.82, 0.02, 28.99], [1.88, 5.89, 29.0], [-0.06, 2.06, 27.89], [3.81, 3.67, 27.98], [2.3, 1.97, 27.61], [6.17, 3.61, 27.74], [1.07, 1.39, 27.4], [4.99, 4.32, 27.62], [4.9, 5.6, 27.23], [0.92, 0.19, 26.82], [6.59, 7.13, 26.77], [2.67, 6.57, 26.75], [6.93, 2.67, 26.93], [3.01, 3.02, 26.93], [4.32, 0.19, 26.01], [0.41, 5.55, 26.65], [0.78, 4.31, 26.36], [4.77, 1.46, 26.05], [7.78, 3.34, 25.9], [3.97, 2.6, 25.87], [2.15, 4.06, 26.36], [6.12, 1.6, 26.38]], "largest_force_eV_per_A": 0.025}, "notes_on_the_results": {"warnings": ["The slab of NdB₃O₆ carries a field, by which its levels are put 0.13 eV higher at the interface than in its middle. The values are less sure for that.", "In the slab of NdB₃O₆, the elements' potentials have shifted from the bulk's by amounts that differ by 0.27 eV, and their mean places its edges."]}, "run_times": ["structure search with the learned potential PET-MAD and D3 (176 atoms): 545 s on 16 vCPUs (AMD EPYC).", "r²SCAN+rVV10 potentials and edges of a bulk crystal in our DFT code, 2 runs (4 to 20 atoms): 6 to 10 s each on 16 vCPUs (AMD EPYC).", "HSE06 band edges of a bulk crystal in our DFT code (4 atoms): 6 s on 16 vCPUs (AMD EPYC).", "HSE06 band edges of a bulk crystal in our DFT code (20 atoms): 57 s on 16 vCPUs (AMD EPYC).", "r²SCAN+rVV10 relaxation of a slab in our DFT code, 3 runs (56 to 176 atoms): 20 to 414 s each on 16 vCPUs (Intel Xeon).", "r²SCAN+rVV10 single point of a slab in our DFT code, 3 runs (56 to 176 atoms): 70 to 361 s each on 16 vCPUs (Intel Xeon)."]}